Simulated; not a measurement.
{"material": "F-43m InSb(110) on Pnma Sb₂Se₃(100)", "family": "junctions of semiconductors and insulators", "design": {"substrate": "Sb2Se3", "film": "InSb", "fit": 1}, "method": "One abrupt interface between two stoichiometric slabs in vacuum, at 0 K, with the film strained to the substrate. Indices are on the axes of each space group's standard setting. Each crystal was relaxed beforehand in r²SCAN+rVV10 in VASP. The learned potential PET-MAD ranked its faces and endings, and with D3 chose the arrangement, and but for magnetic metals and some other magnets set the film's thinning and inner displacements and each slab's far face, which DFT holds as they are. r²SCAN+rVV10 in our DFT code (PAW, 480 eV, dipole correction) relaxed up to 6 Å on each side of the interface, and the same atoms of each slab alone, for up to three pairs of endings. The values are those of the pair with the highest work of separation less the cost of its two cuts, which is the potential's less what the bare slabs gain in DFT. Band edges are those of the unstrained bulk crystals in HSE06, plus any spin–orbit shift from r²SCAN in VASP, lined up by the atoms' potentials in each slab's middle, and followed to the interface along any field there.", "check_against_measurements": {"summary": "The valence offsets were compared with published measurements on 103 pairs, whatever face was measured, and the conduction offsets on 40, many of them derived from measured gaps. They were 0.91 and 0.93 eV off (root mean square). Half of the valence offsets were within 0.38 eV, but 19 missed by over 1 eV, and the worst by 3.9 eV. Sorted afterwards, those with a face that is said to be made neutral by a partly filled plane, or with a warning of a field, did no better than predicting no change, and those with a gap of over 6 eV were about 1.2 eV off. The work and the dipole are unchecked. About a fifth of the library was added after this comparison: most of its magnets, ordered alloys and semimetals, every crystal of over 24 atoms, and those with Pr, Nd or a noble gas.", "properties": {"valence offset": {"bar": "missed, with a mean error in a change of 0.92 eV, against a bar of 0.35 and 1.76 for predicting no change", "least_change_taken_as_resolved": "0.95 eV"}, "conduction offset": {"bar": "missed, with a mean error in a change of 0.70 eV, against a bar of 0.35 and 1.42 for predicting no change", "least_change_taken_as_resolved": "0.95 eV"}}}, "known_limit": "Our DFT code often warns that a k-mesh, which is shifted off Γ, lacks the crystal's symmetry. For 107 bulk crystals with that warning, the HSE06 gaps were within 0.1 eV of VASP's. Its effect on the slabs is untested.", "warnings": ["Nothing tests how far the two crystals would react in time, or whether this interface could be grown. Other faces, endings or oxygen contents can give very different values."], "caution": "Some of these results are doubtful; see the notes after them.", "substrate": {"formula": "Sb2Se3", "space_group": "Pnma", "lattice_lengths_A": [11.993, 3.991, 11.636], "face": "(100)", "cells_in_the_ending": 1, "outer_planes_before_relaxing": "Se, SbSe at 0.9 Å, SbSe at 2.0 Å, SbSe at 3.0 Å", "on_the_relaxed_bare_face": "each element's outermost atom lies at a depth of 0.0 Å for Se and 0.9 Å for Sb", "hse06_gap_eV": 1.34, "r2scan_rvv10_gap_without_spin_orbit_coupling_eV": 1.12, "spin_orbit_coupling_included": true, "bare_ionisation_energy_eV": 5.47, "bare_electron_affinity_eV": 4.13}, "film": {"formula": "InSb", "space_group": "F-43m", "lattice_lengths_A": [6.528, 6.528, 6.528], "face": "(110)", "cells_in_the_ending": 1, "outer_planes_before_relaxing": "InSb, InSb at 2.3 Å", "on_the_relaxed_bare_face": "each element's outermost atom lies at a depth of 0.0 Å for Sb and 0.8 Å for In", "note": "The lattice lengths are the unstrained crystal's, and the bare levels the strained film's.", "hse06_gap_eV": 0.09, "r2scan_rvv10_gap_without_spin_orbit_coupling_eV": 0.09, "spin_orbit_coupling_included": true, "bare_ionisation_energy_eV": 4.64, "bare_electron_affinity_eV": 4.55}, "fit": "3 cells of InSb(110) on 2 of Sb₂Se₃(100), with [1-1-2] along [010], in 92.9 Å² and 140 atoms; the film is strained by +2.9% and −0.1% in the plane and −0.8% along its normal", "values": {"valence_offset_eV": 0.74, "conduction_offset_eV": -0.51, "work_of_separation_J_per_m2": 0.24, "shortest_distance_across_A": 2.65, "interface_dipole_eV": -0.09, "alignment": "straddling (type I), with the lower conduction edge in InSb and the higher valence edge in InSb"}, "standard_errors": {}, "definitions": {"valence_offset_eV": "The film's valence edge less the substrate's.", "conduction_offset_eV": "The film's conduction edge less the substrate's.", "work_of_separation_J_per_m2": "The energy to part the interface into two relaxed slabs, with the film still strained.", "shortest_distance_across_A": "The shortest distance between an atom of the substrate and one of the film.", "interface_dipole_eV": "How far joining raises the film's levels against the substrate's, from where a common vacuum level puts them."}, "search": ["the learned potential PET-MAD, with D3's dispersion, relaxed 32 placings, and has a work of separation of 0.27 J/m² for this one", "Sb₂Se₃ ends, before relaxing and in one cell of its face, in Se, SbSe at 0.9 Å, SbSe at 2.0 Å, SbSe at 3.0 Å", "InSb ends, before relaxing and in one cell of its face, in InSb, InSb at 2.3 Å"], "other_endings": [], "bonding": "shortest distance across 2.65 Å (Sb–Se, the film's atom first); contacts within 1.17 times their covalent radii and 0.7 Å of both atoms' shortest: Sb–Se 1.1 per nm² at 2.65 Å, In–Se 1.1 per nm² at 2.70 Å, In–Sb 1.1 per nm² at 3.01 Å, Sb–Sb 1.1 per nm² at 3.23 Å", "structure": {"cell_A": [[7.983, 0.0, 0.0], [0.0, 11.636, 0.0], [0.0, 0.0, 60.48]], "symbols": "Se Sb Se Se Sb Sb Se Se Sb Se Se Sb Se Se Sb Sb Se Se Sb Se Se Sb Se Se Sb Sb Se Se Sb Se Se Sb Se Se Sb Sb Se Se Sb Se Se Sb Se Se Sb Sb Se Se Sb Se Se Sb Se Se Sb Sb Se Se Sb Se Se Sb Se Se Sb Sb Se Se Sb Se Se Sb Se Se Sb Sb Se Se Sb Se In Sb In Sb In Sb In Sb In Sb In Sb In Sb In Sb In Sb In Sb In Sb In Sb In Sb In Sb In Sb In Sb In Sb In Sb In Sb In Sb In Sb In Sb In Sb In Sb In Sb In Sb In Sb In Sb In Sb In Sb", "substrate_atoms": 80, "positions_from_the_learned_potential_A": [[0.99, 2.22, 7.18], [2.99, 0.53, 8.05], [2.99, 5.28, 8.0], [1.0, 10.08, 9.17], [0.99, 4.04, 9.24], [2.99, 7.88, 10.16], [2.99, 1.49, 10.43], [0.99, 6.42, 11.26], [0.99, 11.21, 11.5], [2.99, 9.39, 12.33], [1.0, 3.57, 13.28], [2.99, 5.38, 14.06], [2.99, 0.63, 14.27], [1.0, 7.3, 15.16], [1.0, 2.0, 15.44], [2.99, 9.64, 16.16], [2.99, 4.33, 16.44], [1.0, 11.0, 17.33], [1.0, 6.26, 17.54], [2.99, 8.07, 18.32], [1.0, 2.25, 19.28], [2.99, 0.44, 20.06], [2.99, 5.18, 20.27], [1.0, 10.15, 21.16], [1.0, 3.82, 21.44], [2.99, 7.81, 22.16], [2.99, 1.49, 22.44], [1.0, 6.45, 23.33], [1.0, 11.2, 23.54], [2.99, 9.39, 24.32], [1.04, 3.66, 25.29], [3.02, 5.56, 26.05], [3.02, 0.72, 26.35], [1.02, 7.32, 27.19], [1.07, 2.26, 27.49], [3.04, 10.06, 28.16], [3.03, 4.33, 28.42], [0.99, 11.18, 29.47], [1.0, 6.11, 29.5], [2.98, 8.08, 30.24], [4.99, 2.22, 7.18], [6.98, 0.53, 8.05], [6.98, 5.28, 8.0], [4.99, 10.08, 9.17], [4.98, 4.04, 9.24], [6.98, 7.88, 10.16], [6.98, 1.49, 10.43], [4.99, 6.42, 11.26], [4.98, 11.21, 11.5], [6.99, 9.39, 12.33], [4.99, 3.57, 13.28], [6.99, 5.38, 14.06], [6.99, 0.63, 14.27], [4.99, 7.3, 15.16], [4.99, 2.0, 15.44], [6.99, 9.64, 16.16], [6.99, 4.33, 16.44], [4.99, 11.0, 17.33], [4.99, 6.26, 17.54], [6.99, 8.07, 18.32], [4.99, 2.25, 19.28], [6.99, 0.44, 20.06], [6.99, 5.18, 20.27], [4.99, 10.15, 21.16], [4.99, 3.82, 21.44], [6.99, 7.81, 22.16], [6.99, 1.49, 22.44], [4.99, 6.45, 23.33], [4.99, 11.2, 23.54], [6.99, 9.39, 24.32], [5.02, 3.64, 25.29], [7.03, 5.54, 26.04], [7.05, 0.78, 26.24], [5.02, 7.35, 27.18], [5.0, 2.16, 27.44], [7.11, 10.24, 27.83], [7.02, 4.39, 28.45], [5.17, 11.13, 29.37], [4.99, 6.34, 29.55], [7.01, 8.03, 30.33], [2.51, 5.16, 52.49], [2.28, 7.86, 53.3], [6.08, 4.84, 50.83], [0.76, 3.84, 50.75], [2.13, 4.87, 48.49], [2.13, 7.74, 48.49], [6.12, 4.87, 46.2], [0.8, 3.86, 46.2], [2.13, 4.87, 43.91], [2.13, 7.74, 43.91], [6.12, 4.87, 41.62], [0.8, 3.86, 41.62], [2.13, 4.87, 39.34], [2.13, 7.74, 39.33], [6.12, 4.87, 37.05], [0.8, 3.86, 37.05], [2.02, 4.8, 34.65], [2.2, 7.68, 34.74], [6.49, 4.8, 33.01], [0.97, 3.86, 32.13], [5.17, 1.28, 52.49], [4.94, 3.98, 53.3], [0.76, 0.97, 50.83], [3.42, 11.59, 50.75], [4.79, 0.99, 48.49], [4.79, 3.86, 48.49], [0.8, 0.99, 46.2], [3.46, 11.62, 46.2], [4.79, 0.99, 43.91], [4.79, 3.86, 43.91], [0.8, 0.99, 41.62], [3.46, 11.62, 41.62], [4.79, 0.99, 39.34], [4.79, 3.86, 39.33], [0.8, 0.99, 37.05], [3.46, 11.62, 37.05], [4.68, 0.92, 34.7], [4.69, 3.78, 34.83], [1.09, 1.13, 32.93], [3.61, 0.22, 32.19], [7.83, 9.04, 52.49], [7.6, 0.1, 53.3], [3.42, 8.72, 50.83], [6.08, 7.72, 50.75], [7.46, 8.75, 48.49], [7.45, 11.62, 48.49], [3.46, 8.75, 46.2], [6.12, 7.74, 46.2], [7.46, 8.75, 43.91], [7.45, 11.62, 43.91], [3.46, 8.75, 41.62], [6.12, 7.74, 41.62], [7.46, 8.75, 39.34], [7.45, 11.62, 39.33], [3.46, 8.75, 37.05], [6.12, 7.74, 37.05], [7.62, 8.8, 34.88], [7.36, 11.62, 34.79], [3.55, 9.08, 32.7], [6.1, 7.63, 32.78]], "relaxed_positions_A": [[0.99, 2.22, 7.18], [2.99, 0.53, 8.05], [2.99, 5.28, 8.0], [1.0, 10.08, 9.17], [0.99, 4.04, 9.24], [2.99, 7.88, 10.16], [2.99, 1.49, 10.43], [0.99, 6.42, 11.26], [0.99, 11.21, 11.5], [2.99, 9.39, 12.33], [1.0, 3.57, 13.28], [2.99, 5.38, 14.06], [2.99, 0.63, 14.27], [1.0, 7.3, 15.16], [1.0, 2.0, 15.44], [2.99, 9.64, 16.16], [2.99, 4.33, 16.44], [1.0, 11.0, 17.33], [1.0, 6.26, 17.54], [2.99, 8.07, 18.32], [1.0, 2.25, 19.28], [2.99, 0.44, 20.06], [2.99, 5.18, 20.27], [1.0, 10.15, 21.16], [1.0, 3.82, 21.44], [2.99, 7.81, 22.16], [2.99, 1.49, 22.44], [1.0, 6.45, 23.33], [1.0, 11.2, 23.54], [2.99, 9.39, 24.32], [0.98, 3.61, 25.33], [3.07, 5.65, 26.2], [3.03, 0.6, 26.38], [1.05, 7.31, 27.23], [1.12, 2.15, 27.44], [3.04, 9.74, 28.38], [2.99, 4.22, 28.48], [0.99, 11.03, 29.58], [1.03, 6.05, 29.62], [3.0, 7.99, 30.46], [4.99, 2.22, 7.18], [6.98, 0.53, 8.05], [6.98, 5.28, 8.0], [4.99, 10.08, 9.17], [4.98, 4.04, 9.24], [6.98, 7.88, 10.16], [6.98, 1.49, 10.43], [4.99, 6.42, 11.26], [4.98, 11.21, 11.5], [6.99, 9.39, 12.33], [4.99, 3.57, 13.28], [6.99, 5.38, 14.06], [6.99, 0.63, 14.27], [4.99, 7.3, 15.16], [4.99, 2.0, 15.44], [6.99, 9.64, 16.16], [6.99, 4.33, 16.44], [4.99, 11.0, 17.33], [4.99, 6.26, 17.54], [6.99, 8.07, 18.32], [4.99, 2.25, 19.28], [6.99, 0.44, 20.06], [6.99, 5.18, 20.27], [4.99, 10.15, 21.16], [4.99, 3.82, 21.44], [6.99, 7.81, 22.16], [6.99, 1.49, 22.44], [4.99, 6.45, 23.33], [4.99, 11.2, 23.54], [6.99, 9.39, 24.32], [5.04, 3.63, 25.37], [6.97, 5.55, 26.13], [6.99, 0.58, 26.33], [5.01, 7.36, 27.07], [4.98, 2.05, 27.45], [7.07, 10.07, 27.99], [7.01, 4.36, 28.55], [5.13, 11.01, 29.5], [5.08, 6.04, 29.73], [6.95, 7.91, 30.41], [2.51, 5.38, 52.46], [2.29, 8.08, 53.27], [6.09, 5.06, 50.8], [0.76, 4.06, 50.72], [2.14, 5.09, 48.46], [2.13, 7.96, 48.46], [6.13, 5.09, 46.17], [0.8, 4.08, 46.17], [2.14, 5.09, 43.88], [2.13, 7.96, 43.88], [6.13, 5.09, 41.59], [0.8, 4.08, 41.59], [2.14, 5.09, 39.3], [2.13, 7.96, 39.3], [6.13, 5.09, 37.01], [0.8, 4.08, 37.01], [2.04, 5.04, 34.64], [2.19, 7.94, 34.73], [5.94, 4.85, 32.35], [0.77, 4.17, 32.24], [5.17, 1.5, 52.46], [4.95, 4.2, 53.27], [0.77, 1.18, 50.8], [3.42, 11.81, 50.72], [4.8, 1.21, 48.46], [4.79, 4.08, 48.46], [0.81, 1.21, 46.17], [3.46, 11.84, 46.17], [4.8, 1.21, 43.88], [4.79, 4.08, 43.88], [0.81, 1.21, 41.59], [3.46, 11.84, 41.59], [4.8, 1.21, 39.3], [4.79, 4.08, 39.3], [0.81, 1.21, 37.01], [3.46, 11.84, 37.01], [4.68, 1.24, 34.7], [4.71, 4.07, 34.78], [1.12, 1.45, 32.89], [3.62, 0.47, 32.18], [7.84, 9.25, 52.46], [7.61, 0.32, 53.27], [3.43, 8.94, 50.8], [6.08, 7.93, 50.72], [7.46, 8.96, 48.46], [7.45, 11.84, 48.46], [3.47, 8.96, 46.17], [6.12, 7.96, 46.17], [7.46, 8.96, 43.88], [7.45, 11.84, 43.88], [3.47, 8.96, 41.59], [6.12, 7.96, 41.59], [7.46, 8.96, 39.3], [7.45, 11.84, 39.3], [3.47, 8.96, 37.01], [6.12, 7.96, 37.01], [7.62, 9.07, 34.84], [7.37, 11.89, 34.75], [3.63, 9.33, 32.73], [6.05, 7.78, 32.9]], "largest_force_eV_per_A": 0.076}, "notes_on_the_results": {"warnings": ["r²SCAN inverts InSb's bands, at least with spin–orbit coupling, so its shifts are those of its p and s levels at Γ, which were told apart once beforehand. Its edges are less sure for that."]}, "run_times": ["structure search with the learned potential PET-MAD and D3 (140 atoms): 348 s on 16 vCPUs (AMD EPYC).", "r²SCAN+rVV10 potentials and edges of a bulk crystal in our DFT code, 2 runs (2 to 20 atoms): 5 to 27 s each on 16 vCPUs (AMD EPYC).", "HSE06 band edges of a bulk crystal in our DFT code, 2 runs (2 to 20 atoms): 6 to 43 s each on 16 vCPUs (AMD EPYC).", "r²SCAN+rVV10 relaxation of a slab in our DFT code, 3 runs (60 to 140 atoms): 28 to 1,271 s each on 16 vCPUs (AMD EPYC, Intel Xeon).", "r²SCAN+rVV10 single point of a slab in our DFT code, 3 runs (60 to 140 atoms): 38 to 242 s each on 16 vCPUs (AMD EPYC)."]}